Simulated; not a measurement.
{"what": "One Ar atom of 50 eV hits α-cristobalite SiO₂(101) with 4.9 single silanols per nm², along the normal, as an ion from a plasma would", "aimed_at": "a point 0.1 Å from the highest Si atom", "series": "Other records change one of the energy, the projectile, the angle, the aim and the surface.", "method": "Born–Oppenheimer dynamics on r²SCAN forces from plane-wave PAW DFT in VASP, at a cutoff of 400 eV, with the PAW files O_GW_new, Si_GW, H_GW and Ar_GW, the Γ point, Gaussian smearing of 0.08 eV and no dipole correction. Our script moved the atoms by velocity Verlet, with a varying time step. The slab was relaxed in r²SCAN, to forces of 0.03 eV/Å, and starts at rest, with no thermal or zero-point motion. The Ar arrives as a neutral atom with 50 eV far from the surface, and stands for an ion that has been neutralised on its way in. The atoms at the slab's back are on weak springs, with friction and a mass of at least 16 daltons, so that they take up the shock as a deep solid would. Atoms over 5.1 Å to the side of the first contact have a weaker friction, which takes up what would have spread sideways, unless the projectile has touched them or they're off their sites. Spin-polarised states are tried as atoms come loose. They're also tried every 70 steps while a bond is broken. From 129 fs on, up to 32 more trials come every four steps while a recoil of B, C, N, O, S, Se, Mo or W that has been torn from its bonds has no moment, or has come back with a high spin (when a lower one is tried), and up to 20 of them every ten steps while a bond is broken and there's no spin. A torn recoil counts as loose. If a trial's state is lower, and the atom or group that gains the moment is loose, that gets the difference back as motion, having been pulled back by too high a state. Otherwise the difference is lost. Whatever comes clear of the slab is taken out of the cell, and its energy is corrected for the rest of its way by calculating it and the slab apart. The run ends 60 fs after the last atom had 1 eV or was on its way out, or at a limit of time or steps. It goes on for up to 510 fs after the hardest collision while a halogen, or a projectile heavier than He, is driven in and most of the energy is potential, since it may then rebound. This one first stopped at 286 fs, and was continued in case a displaced atom had been slow only at its turning point. If a bond has changed, an atom other than H is over 2 Å from its place, or the slab has gained or lost an atom, it's then relaxed with its back held, which is a sudden quench.", "surface": "The slab was cut from the bulk crystal, with two sheets of tetrahedra. Its lowest layers are held at the bulk's places, and their cut bonds are capped with H. Its top was annealed with the learned potential PET-MAD-S 1.6, and r²SCAN+rVV10 then chose among several forms. The cell is Si₃₂O₆₄H₁₆, over 163 Å², and 8.3 Å thick. Here only 40 atoms count as its back, and the rest are free.", "known_errors": "This is one trajectory, and no yield or mean. The first collision changes smoothly with the aim and the energy, but what leaves and what damage stays can change wholly with a shift of a few tenths of an Å, as a real surface's vibrations would bring. The surface is undamaged, where one under a plasma is soon disordered. The electrons stay in their ground state, so an ion's neutralisation energy and any heating of the electrons are left out. Along the part of its path that lies no more than 1 Å outside the slab, Lindhard and Scharff's formula puts the projectile's loss to them at 1.3 eV (3% of its energy), which is only a rough guide for so slow an atom, and ignores the slab's gap, which should lessen it. The usual cells' sizes and frictions were tested with the learned potential NEP89 and a ZBL repulsion, on 780 impacts of Ar at 25 to 75 eV on 13 surfaces, against cells of about 800 to 1,500 atoms, which for the amorphous ones were wider but no deeper. The projectile's fate was the same in 97%, and the energy that it kept differed by a mean 0.4% of the impact's. Where either cell lost an atom off its top, both lost as many in about 70%. The counts of broken bonds differed by 28% of their mean. This sort of impact hasn't been checked against measurements.", "doubts": ["Some of these results are doubtful; see the notes after them."], "depths": "Depths count down from the host's top, which is the highest atom of its own elements in the slab at rest, outside any loose molecule, and are negative above that. Bonds are judged by distance.", "first_atoms_near_the_line_of_flight_in_r²SCAN": [{"atom": "O", "depth_Å": 0.0, "off_the_line_by_Å": 0.87, "bonded_to": "1 Si and 1 H", "its_shortest_bond_Å": 0.97, "Bader_charge_e": -1.57}, {"atom": "H", "depth_Å": -0.12, "off_the_line_by_Å": 1.68, "bonded_to": "1 O", "its_shortest_bond_Å": 0.97, "Bader_charge_e": 0.78}, {"atom": "Si", "depth_Å": 1.42, "off_the_line_by_Å": 0.1, "bonded_to": "4 O", "its_shortest_bond_Å": 1.62, "Bader_charge_e": 3.22}, {"atom": "O", "depth_Å": 1.32, "off_the_line_by_Å": 1.52, "bonded_to": "2 Si", "its_shortest_bond_Å": 1.62, "Bader_charge_e": -1.61}], "outcome_in_r²SCAN": "The Ar is reflected, and keeps 4.30 eV (8.6% of its energy). Nothing else leaves within 304 fs. Once relaxed, atoms of the slab that have moved by over 1 Å: 2 Si, 8 O and 7 H (the deepest began 2.9 Å beneath the host's top). The furthest move is 6.27 Å. Bonds between its remaining atoms that are broken: 3 Si–O. New ones: 4 Si–O (1.61 to 1.82 Å).", "the_trajectory_in_r²SCAN": {"fs": 304, "steps": 400, "the_projectile's_greatest_depth_Å": 0.44, "its_closest_approaches_Å": {"H": 2.06, "O": 1.54, "Si": 1.59}, "what_came_clear": [{"what": "Ar", "through": "the top", "clear_after_fs": 169, "kinetic_energy_far_away_eV": 4.3, "degrees_from_the_normal": 54, "turned_by_degrees": 126, "cost_of_the_rest_of_its_way_when_taken_out_eV": 0.03}], "greatest_kinetic_energy_of_one_of_the_slab's_atoms_eV": {"Si": {"in_the_trajectory": 6.03, "from_a_head-on_collision_of_two_free_atoms": 48.48}, "O": {"in_the_trajectory": 17.11, "from_a_head-on_collision_of_two_free_atoms": 40.84}, "H": {"in_the_trajectory": 2.32, "from_a_head-on_collision_of_two_free_atoms": 4.8}}, "where_the_energy_is_at_the_end_eV": {"the_motion_of_all_that_left": 4.3, "the_motion_of_all_that_stayed": 7.59, "potential_energy": 16.98, "taken_up_by_friction": 21.98, "lost_by_the_total's_error": -0.85}, "some_steps": {"columns": ["fs", "the projectile's depth, Å", "its kinetic energy, eV", "its nearest atom, Å", "the slab's kinetic energy, eV", "the potential energy, eV"], "rows": [[0.8, -3.19, 50.0, "O 3.31", 0.0, 0.0], [5.0, -2.54, 49.83, "O 2.69", 0.0, 0.16], [9.2, -1.89, 48.29, "O 2.10", 0.03, 1.65], [13.4, -1.27, 40.63, "O 1.64", 1.24, 8.12], [19.0, -0.58, 27.4, "O 1.65", 12.55, 10.02], [25.6, 0.05, 15.98, "Si 1.62", 20.41, 13.59], [27.4, 0.18, 11.58, "Si 1.59", 21.94, 16.5], [37.0, 0.44, 3.19, "O 1.85", 25.7, 21.12], [65.1, 0.04, 4.49, "O 3.07", 17.82, 27.11], [91.9, -0.52, 4.32, "O 2.87", 15.69, 25.84], [133.4, -1.55, 4.27, "O 2.97", 12.97, 24.17], [161.0, -2.3, 4.32, "O 3.53", 10.63, 24.06], [201.2, null, null, null, 9.97, 21.12], [281.8, null, null, null, 8.77, 16.93]]}}, "the_hardest_collision": {"about": "The step with the greatest force on the projectile, before anything had left. Its potential energy counts from the slab at rest and the projectile far away, and is a single point in each method on r²SCAN's structures.", "fs": 27.4, "depth_Å": 0.18, "nearest_atom": "Si", "distance_Å": 1.59, "r²SCAN_force_eV_per_Å": 36.8, "the_projectile's_kinetic_energy_eV": 11.58, "potential_energy_eV": {"r²SCAN": 16.5, "r²SCAN+rVV10": 16.31, "PBEsol": 15.71, "RPBE": 17.19}, "the_methods'_spread": "1.48 eV, which is 3% of the impact's energy"}, "afterwards": {"about": "The slab was relaxed in r²SCAN to forces of 0.05 eV/Å, which can leave a few tenths of an eV of strain. The lasting energy is that of this slab, and of each atom or group that was taken out, relaxed and at rest, over the untouched slab's and the free projectile's. The other methods' are single points on r²SCAN's structures.", "lasting_energy_eV (negative is downhill)": {"r²SCAN": 6.98, "r²SCAN+rVV10": 6.84, "PBEsol": 6.56, "RPBE": 7.53}, "methods_on_its_sign": "they agree", "starting_places_with_no_like_atom_within_1_Å": "2 Si, 8 O and 7 H", "the_furthest_moves_of_over_1_Å": ["O from -0.40 -0.77 0.00 to -1.95 -5.91 -3.25", "H from -0.07 -1.68 0.12 to -1.28 -6.37 -2.74", "O from 1.16 0.98 -1.32 to 0.23 0.56 -4.64", "H from -3.79 1.50 0.12 to -3.56 3.56 0.97", "Si from -0.09 -0.03 -1.42 to 0.53 0.67 -3.05", "Si from 2.21 1.78 -2.26 to 3.30 2.67 -3.51", "H from 5.34 4.67 0.12 to 5.97 6.21 0.82", "O from 3.68 1.16 -2.03 to 4.40 1.61 -3.05", "H from 3.66 -4.85 0.12 to 4.56 -4.03 0.55", "H from -2.81 -1.01 0.08 to -3.95 -0.76 0.09"]}, "starting_structure": {"about": "36 atoms at and beneath the first contact, relaxed in r²SCAN. All places are in Cartesian Å, with x and y from the aim, and z from the host's top. The line of flight crosses x = y = 0 at z = -1.42.", "cell": [[12.857, 0.0, 0.0], [-2.052, 12.692, 0.0], [0.0, 0.0, 22.3]], "r²SCAN_gap_on_these_k-points_eV": 6.69, "atoms": ["H -0.07 -1.68 0.12", "H -3.79 1.50 0.12", "H -2.81 -1.01 0.08", "H 0.92 -4.19 0.08", "O -0.40 -0.77 0.00", "O -4.13 2.40 0.00", "O 3.32 -3.95 0.00", "O -3.71 -0.95 -0.28", "O 0.02 -4.12 -0.28", "O 1.16 0.98 -1.32", "O -2.57 4.16 -1.32", "O 4.89 -2.19 -1.32", "Si -0.09 -0.03 -1.42", "Si 3.63 -3.21 -1.42", "Si -3.82 3.14 -1.42", "Si -3.91 -1.63 -1.76", "Si 1.50 4.72 -1.76", "Si -0.18 -4.80 -1.76", "O -1.42 0.83 -1.77", "O 2.30 -2.35 -1.77", "O 2.34 3.34 -1.84", "O -3.06 -3.01 -1.84", "O -0.05 4.34 -2.03", "O 3.68 1.16 -2.03", "Si 2.21 1.78 -2.26", "Si -1.52 4.95 -2.26", "O 0.13 -1.14 -2.59", "O -3.60 2.03 -2.59", "Si 1.15 -2.36 -2.90", "Si -2.58 0.81 -2.90", "O -3.38 -0.60 -2.91", "O 0.35 -3.77 -2.91", "O 1.73 1.59 -3.80", "O -1.90 1.04 -4.35", "O 1.83 -2.13 -4.35", "O -1.06 -0.93 -5.89"]}, "notes_on_the_results": {"doubts": ["The run reached its limit of steps at 304 fs, so more might yet have happened."]}, "run_times": ["r²SCAN relaxation in VASP (112 atoms): 920 s on 32 vCPUs (AMD EPYC).", "single points of a free atom or molecule in VASP, in several spin states (r²SCAN) (1 atoms): 32 s on 16 vCPUs (AMD EPYC).", "a leg of a r²SCAN trajectory in VASP, 4 runs (113 atoms): 1,071 to 7,414 s each on 32 vCPUs (AMD EPYC, Intel Xeon).", "r²SCAN relaxation in VASP, after an impact, 4 runs (112 atoms): 1,593 to 3,135 s each on 32 vCPUs (Intel Xeon).", "single points in VASP (r²SCAN, r²SCAN+rVV10, PBEsol, RPBE), 3 runs (112 to 113 atoms): 190 to 289 s each on 32 vCPUs (AMD EPYC, Intel Xeon).", "single points of a free atom or molecule in VASP, in several spin states (r²SCAN, r²SCAN+rVV10, PBEsol, RPBE) (1 atoms): 54 s on 16 vCPUs (AMD EPYC).", "r²SCAN single point in VASP, with Bader's charges by critic2 (112 atoms): 141 s on 32 vCPUs (AMD EPYC)."]}